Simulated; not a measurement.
{"formula": "Fr3H2Br", "space_group": "P-3m1", "property": "Bader charges", "method": {"name": "r²SCAN+rVV10, with Bader's analysis of the density", "program": "our DFT code", "known_error": "In our tests on over 100 crystals, our DFT code's and VASP's mean charges of an element differed by 0.01 e in the median, and by about 0.3 e at most, in perchlorates, where our DFT code's match a calculation with all the electrons."}, "notes": ["A Bader charge is not an oxidation state: in a salt it's usually smaller, and in an alloy it also counts how the atoms share the space.", "Our own script averages the atoms' charges, and gives any maximum of the density on a bond between two like atoms of a non-metal or metalloid to those atoms.", "The values leave out spin–orbit coupling.", "The remaining notes are on the crystal's structure and ground state.", "Nearly all the compounds of Fr from which the hull is built are copies of like elements' compounds, so a missing competing phase is likelier than usual.", "The gap in r²SCAN+rVV10 is typically 20 to 30% too narrow, by our tests."], "values": {"mean_charges_e": {"Fr": 0.79, "H": -0.76, "Br": -0.83}, "mean_basin_volumes_Å3": {"Fr": 46.8, "H": 20.4, "Br": 46.2}}, "structure": {"cell": {"a": 4.735, "c": 11.801}, "sites": [["Fr", "1a", 0, 0, 0], ["Fr", "2d", "1/3", "2/3", 0.2984], ["H", "2d", "1/3", "2/3", 0.8504], ["Br", "1b", 0, 0, 0.5]], "relaxed_in": "r²SCAN+rVV10", "starting_structure": "a guess, made by putting other elements into another crystal's structure, with its cell estimated from like compounds, by learned potentials and a fit to DFT's volumes"}, "ground_state": {"method": "r²SCAN+rVV10", "program": "our DFT code", "energy_above_hull_meV_per_atom": 30, "magnetic_order": "none"}, "run_times": {"this_property": ["Our DFT code, r²SCAN+rVV10 single point with Bader charges (6 atoms, 243 k-points): 30 s on 4 vCPUs (Intel Xeon)."]}}